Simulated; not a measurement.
{"formula": "Nb5MnRu10B4", "space_group": "P4/m", "property": "magnetic ground state among collinear orders", "method": {"name": "r²SCAN", "program": "dft", "known_error": "On metals of V to Ni other than oxides and halides in our tests, it told rightly whether a magnet has a net moment or is an antiferromagnet in 82 of 96, made strong magnets' net moments 14% too large on average, and gave moments to 13 of 22 that have no magnetic order. Its competing phases and elements may have used any of our builds. Put on one zero, their energies agreed within 0.13 meV per atom in nine of ten, but about one magnetic run in fifty ended in another state."}, "notes": ["The moments are spins alone, and a site's is that within a sphere whose radius is about 0.4 of its atom's shortest bond.", "A label such as Nb2 counts that element's sites, in the structure's order.", "The polarisation is averaged over about 0.1 eV.", "Moments that are too large can reverse the polarisation's sign, as they do in iron.", "In our tests r²SCAN made most magnetic metals' net moments too large, a few by over half. A weak moment can be several times too large, and even a large one may not be real."], "caution": "Some of these results are doubtful; see the notes after them.", "structure": {"cell": {"a": 9.321, "c": 3}, "sites": [["Nb", "1a", 0, 0, 0], ["Nb", "4j", 0.1791, 0.3258, 0], ["Mn", "1c", 0.5, 0.5, 0], ["Ru", "2f", 0, 0.5, 0.5], ["Ru", "4k", 0.0722, 0.781, 0.5], ["Ru", "4k", 0.2848, 0.5701, 0.5], ["B", "4j", 0.128, 0.618, 0]], "relaxed_in": "r²SCAN", "starting_structure": "a guess, made by putting other elements into another crystal's structure, and relaxing or resizing it with learned potentials"}, "values": {"magnetic_order": "ferromagnetic", "kind_of_order_is_decided_in_this_method": true, "net_moment_μB_per_formula_unit": 3.07, "magnetisation_T": 0.14, "site_moments_μB": {"Nb2": -0.04, "Mn": 3.47, "Ru1": -0.03}, "spin_polarisation_at_fermi_level_percent": 34, "list_of_orders": [{"order": "parallel spins", "energy_meV_per_magnetic_atom": 0}, {"order": "spins opposed in none of the Mn–Mn pairs at 3.00 Å and half at 9.32 Å", "energy_meV_per_magnetic_atom": 14.1}, {"order": "spins opposed in half of the Mn–Mn pairs at 3.00 Å and none at 9.32 Å", "energy_meV_per_magnetic_atom": 14.7}, {"order": "spins opposed in none of the Mn–Mn pairs at 3.00 Å and all at 9.32 Å", "energy_meV_per_magnetic_atom": 21}, {"order": "spins opposed in all of the Mn–Mn pairs at 3.00 Å and all at 9.32 Å", "energy_meV_per_magnetic_atom": 80}]}, "ground_state": {"method": "r²SCAN", "program": "dft", "energy_above_hull_meV_per_atom": 0}, "notes_on_the_results": {"notes": ["By their coarse meshes of k-points, the list's energies can be several meV off.", "This is the lowest state found from eight collinear starts. The list's distances and energies, per Mn, are from rougher runs with fewer k-points, on the structure relaxed from parallel spins. With the full k-points, and relaxed only where that promised a gain, the best other state of short period lies 8.5 meV per Mn higher. An order that turns over less often, as with two layers up and two down, or unevenly, as with one spin in four, lies closer to parallel spins, at +5.8 meV per Mn with the full k-points, but isn't counted as the best other state. The list leaves out further states, from +23 up.", "By our own fit to the orders' energies, the couplings compete. So a non-collinear order, which this search leaves out, may be lower."]}}